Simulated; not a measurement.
{"reaction": "Co(CO)3 + H2O → CoH(OH)(CO)3", "what": "Oxidative addition in the gas: the metal inserts into the O–H bond of H2O.", "about": "One reaction of two uncharged molecules in the gas. The first is a precursor for atomic layer or chemical vapour deposition, a fragment of one or the product of its earlier exchanges, and the other a co-reactant, etchant, by-product or radical that it may meet. Such reactions run where doses overlap, and are only analogues of those on a surface. The reaction was listed by rule, so the same pair may react faster in another way, and its molecules may never have been made. Each is taken as a monomer, though some, such as BH3 and many of Al's, dimerise. Formulas show which atoms are joined, and no multiple bonds.", "method": {"program": "PySCF 2.15.1, in Gaussian basis sets with density fitting. Elements beyond Kr have scalar-relativistic core potentials, and lighter ones no relativity.", "search": "The learned potential OrbMol-v2 searched each molecule's shapes, conformers and spins. It sought the path from random guesses with the bonds half made, and by drawing the free molecules together, and followed each saddle down on both sides. Isomers of one complex are taken to interconvert freely.", "structures": "The lowest few forms of each molecule and the lowest path's saddles were relaxed in ωB97X-D3(BJ), in def2-TZVP with def2-SVP on C and H. So were that path's intermediates, and the reactants' complex and the deepest one where the potential binds them by over 34 kJ/mol, in one whole spin. That functional also gave the harmonic vibrations (by finite differences), the dipoles, the Mayer bond orders and the Hirshfeld charges, whose free atoms are spherical, spin-restricted Hartree–Fock ones.", "energies": "Single points on those structures in def2-TZVPD, with no counterpoise correction. ωB97M-V is the main method, and each molecule has the spin that is lowest in it. Open shells are unrestricted, and so is a singlet saddle, pair's complex or molecule with a partly filled d shell, where ωB97X-D3(BJ) finds that lower. Those states were tested for stability only in that functional, from which the others start. The d⁰ molecules of Cr, Ru and Os were tested too, unless a doubt says otherwise, but are taken as open shells only where all four functionals prefer that by 8 kJ/mol or more, since exact exchange favours it. Other singlet molecules are restricted and untested. r²SCAN has no exact exchange, and usually puts barriers too low. Spin–orbit coupling is left out, but for the levels of free O, OH and halogen atoms, which are from separate first-order PBE0 runs in our DFT code.", "CCSD(T)": "On restricted Hartree–Fock orbitals with a frozen core, in def2-TZVPP, plus MP2's change on going to def2-QZVPP. It isn't extrapolated to a complete basis. Transition metals' outer s and p shells, and the d shells of Ga to Br and In to I, are correlated in these valence bases with no counterpoise correction, which overbinds their saddles and complexes (by up to 26 kJ/mol, or 39%, in a few tests in MP2).", "thermal_terms": "Ideal gases at 1 bar, of rigid rotors with unscaled harmonic vibrations, each in one conformer. The entropy of modes under about 100 cm⁻¹ is damped by Grimme's formula. All the methods share these terms.", "rates": "Transition-state theory from the free reactants over each saddle, with Eckart's tunnelling. That is in series with their meeting, as hard spheres 5 Å across, and with the products' parting, by detailed balance with such a meeting (or for a single product, with its falling apart at kT/h). They're forward rates, in the limit of high pressure, with any complex in a steady state. An error of 10 kJ/mol changes one eightfold at 300 °C. The shared entropies' error can be tenfold too, and isn't in the spread."}, "known_errors": ["Against measurements on small molecules, ωB97M-V missed three of our five marks. Its reaction enthalpies are off by 7 kJ/mol on average (8%) in 27 cases with no transition metal, which passed, and by 20 (24%) in 14 with one, which missed. Its 16 rates of abstraction are off threefold on average, which passed. Its 12 other rates are off twentyfold, and their changes between like cases by 106%, which missed. The worst are its only two of transition metals: Ti(NMe2)4 with NH3 is ten million times too slow, for no known reason, and Fe(CO)4 with H2, which changes spin, 20,000 times too fast. Its 20 activation energies are off by 7 kJ/mol (42%), which missed. In that order CCSD(T), which lacks that Ti case, is off by 6%, 16%, elevenfold, eightfold and 21%. Four more cases have no calculated rate. Nearly all the rates are of silanes and germanes, and none is of Mo, W, Ru, Rh or Ir, nor of an exchange between centres, a silylation, an addition to an oxo or a transfer of O.", "In 47 random cases with a rate, most of them small, a separate search from other random starts gave one over ten times higher in 1 (2%), by 300,000 times, and over ten times lower in 2.", "DFT refines only the potential's lowest saddle for a stage, unless that fails. "], "molecules": {"Co(CO)3": {"spin": "doublet", "charges_e": ["Co +0.06"], "dipole_D": 0.0, "symmetry_number": 6}, "H2O": {"spin": "singlet", "reacting_bonds": ["O–H 0.96 Å, order 1.00"], "dipole_D": 2.05, "symmetry_number": 2}, "CoH(OH)(CO)3": {"spin": "doublet", "reacting_bonds": ["Co–O 1.83 Å, order 0.99", "Co–H 1.46 Å, order 0.79"], "charges_e": ["Co +0.04"], "dipole_D": 2.28, "symmetry_number": 1}}, "the_parted_bond_in_the_product": "O–H 2.30 Å, order 0.03", "reaction_enthalpy_at_298_K_kJ_mol": {"ωB97M-V": 35.0, "PW6B95-D3(BJ)": 47.1, "PBE0-D3(BJ)": 48.9, "r²SCAN-D4": 18.5, "CCSD(T)": 7.2, "range": "41.7 kJ/mol, 133% of their mean size", "signs": "agree"}, "of_which_zero_point_kJ_mol": 2.1, "reaction_entropy_at_298_K_J_mol_K": -131.3, "ωB97M-V_reaction_free_energy_at_1_bar_kJ_mol": {"100 °C": 84.3, "200 °C": 97.7, "300 °C": 111.0, "400 °C": 124.1}, "paths": [{"whole_spin": "doublet", "tries": 256, "path": "The lowest found. A lower one may exist.", "stages": [{"saddle_between": "the reactants' complex and the product, by descents in DFT", "imaginary_mode_cm-1": "1049i", "enthalpy_over_the_free_reactants_at_298_K_kJ_mol": {"ωB97M-V": 98.4, "PW6B95-D3(BJ)": 106.3, "PBE0-D3(BJ)": 101.7, "r²SCAN-D4": 69.2, "CCSD(T)": 67.9, "range": "38.4 kJ/mol, 43% of their mean size", "signs": "agree"}, "of_which_zero_point_kJ_mol": -4.8, "entropy_at_298_K_J_mol_K": -125.6, "parting": ["O–H 1.47 Å, order 0.33"], "forming": ["Co–O 1.93 Å, order 0.59", "Co–H 1.47 Å, order 0.58"], "charge_on_the_first_reactants_atoms_e": 0.14, "spin_on_them": 1.07, "structure_Å": "Co 0.00 0.00 0.00; C 0.98 0.56 -1.47; O 1.58 0.97 -2.35; C 1.32 -0.96 0.88; O 2.14 -1.50 1.45; C -1.14 -1.34 -0.69; O -1.79 -2.17 -1.13; O -1.18 1.26 0.86; H -1.08 2.22 0.81; H 0.29 1.22 0.78"}], "lowest_complexes_found": [{"what": "the reactants' complex", "enthalpy_over_the_free_reactants_at_298_K_kJ_mol": {"ωB97M-V": -24.9, "PW6B95-D3(BJ)": -21.6, "PBE0-D3(BJ)": -27.4, "r²SCAN-D4": -48.6, "range": "27.0 kJ/mol, 88% of their mean size", "signs": "agree"}, "entropy_at_298_K_J_mol_K": -119.4, "parting": ["O–H 0.96 Å, order 0.97"], "forming": ["Co–O 2.13 Å, order 0.24", "Co–H 2.66 Å, order 0.00"], "charge_on_the_first_reactants_atoms_e": -0.21, "spin_on_them": 0.98}]}], "rates": {"°C": [100, 200, 300, 400], "log10_rate_constant_cm3_per_molecule_and_s": {"ωB97M-V": [-26.4, -23.5, -21.5, -20.1], "PW6B95-D3(BJ)": [-27.6, -24.4, -22.2, -20.7], "PBE0-D3(BJ)": [-26.9, -23.9, -21.8, -20.3], "r²SCAN-D4": [-22.4, -20.3, -18.8, -17.8], "CCSD(T)": [-22.2, -20.1, -18.7, -17.7], "range": [5.4, 4.3, 3.5, 3.0]}, "ωB97M-V_log10_chance_per_collision": [-17.2, -14.3, -12.4, -11.0], "ωB97M-V_limited_at_300_°C_by": "a saddle", "ωB97M-V_tunnelling_factor_at_the_highest_saddle": [2.2, 1.6, 1.4, 1.3]}, "doubts": ["A single product has to lose its energy in collisions, so at a reactor's low pressure the rate can be far lower, or the product may fall apart in another way.", "Some of these results are doubtful; see the notes after them."], "notes_on_the_results": {"doubts": ["CCSD(T) is unsure for CoH(OH)(CO)3, whose T1 diagnostic is 0.055.", "CCSD(T) is unsure for the doublet saddle, whose T1 diagnostic is 0.058."]}, "run_times": ["search over shapes, conformers and spins, with the learned potential OrbMol-v2, 3 runs (3 to 10 atoms): 13 to 36 s each on 4 vCPUs (AMD EPYC, Intel Xeon).", "ωB97X-D3(BJ) relaxations and vibrations, and single points in four functionals, in PySCF (7 atoms): 1,132 s on 16 vCPUs (AMD EPYC).", "ωB97X-D3(BJ) relaxations and vibrations, and single points in four functionals, in PySCF (3 atoms): 18 s on 4 vCPUs (AMD EPYC).", "ωB97X-D3(BJ) relaxations and vibrations, and single points in four functionals, in PySCF (10 atoms): 1,302 s on 8 vCPUs (AMD EPYC).", "search for a reaction's path, with the learned potential OrbMol-v2, 3 runs (10 atoms): 125 to 393 s each on 16 vCPUs (AMD EPYC, Intel Xeon).", "ωB97X-D3(BJ) saddle search and vibrations, and single points in four functionals, in PySCF (10 atoms): 2,026 s on 8 vCPUs (Intel Xeon).", "ωB97X-D3(BJ) relaxation of a complex, its vibrations, and single points in four functionals, in PySCF (10 atoms): 889 s on 8 vCPUs (AMD EPYC).", "CCSD(T) in a triple-zeta basis, and MP2 in that and a quadruple-zeta one, in PySCF, 2 runs (10 atoms): 7,672 to 8,158 s each on 32 vCPUs (AMD EPYC).", "CCSD(T) in a triple-zeta basis, and MP2 in that and a quadruple-zeta one, in PySCF (7 atoms): 3,548 s on 16 vCPUs (AMD EPYC).", "CCSD(T) in a triple-zeta basis, and MP2 in that and a quadruple-zeta one, in PySCF (3 atoms): 5 s on 4 vCPUs (AMD EPYC)."]}